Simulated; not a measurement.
{"formula": "SrMn5As3", "space_group": "Cmcm", "property": "Bader charges", "method": {"name": "r²SCAN, with Bader's analysis of the density", "program": "our DFT code", "known_error": "In our tests on over 100 crystals, our DFT code's and VASP's mean charges of an element differed by 0.01 e in the median, and by about 0.3 e at most, in perchlorates, where our DFT code's match a calculation with all the electrons."}, "notes": ["Sites are numbered by element in the order of the structure's list, and are given only where an element's atoms differ by 0.05 e or more.", "A Bader charge is not an oxidation state: in a salt it's usually smaller, and in an alloy it also counts how the atoms share the space.", "Our own script averages the atoms' charges, and gives any maximum of the density on a bond between two like atoms of a non-metal or metalloid to those atoms.", "Electrons between the atoms, as in an electride, count as an atom's unless the density has a maximum there.", "The remaining notes are on the crystal's structure and ground state.", "r²SCAN can give a metal moments that are too large, or that the real one lacks, and can choose the wrong order.", "r²SCAN's large moments on Mn made several metals' volumes over 5% too large in our tests."], "values": {"mean_charges_e": {"Sr": 1.43, "Mn": 0.52, "As": -1.35}, "charges_of_unlike_sites_e": {"Mn1": 0.5, "Mn2": 0.56, "Mn3": 0.49}, "mean_basin_volumes_Å3": {"Sr": 19.5, "Mn": 13.8, "As": 25.0}}, "structure": {"cell": {"a": 4.049, "b": 13.157, "c": 12.271}, "sites": [["Sr", "4c", 0, 0.1605, 0.25], ["Mn", "4a", 0, 0, 0], ["Mn", "8f", 0, 0.1923, 0.556], ["Mn", "8f", 0, 0.4429, 0.1418], ["As", "4c", 0, 0.8795, 0.25], ["As", "8f", 0, 0.3782, 0.5533]], "relaxed_in": "r²SCAN", "starting_structure": "a guess, made by putting other elements into another crystal's structure, and relaxing or resizing it with learned potentials"}, "ground_state": {"method": "r²SCAN", "program": "our DFT code", "energy_above_hull_meV_per_atom": 97, "magnetic_order": "antiferromagnetic"}, "run_times": {"this_property": ["Our DFT code, r²SCAN single point with Bader charges (36 atoms, 144 k-points, spin-polarised): 3.6 min on 16 vCPUs (Intel Xeon)."]}}